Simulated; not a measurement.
{"property": "nucleation of a metal on a surface: a small cluster, flat against heaped", "metal": "Mg", "atoms": 4, "substrate": "bare cubic TaN(100), distorted", "series": ["Mg clusters on bare cubic TaN(100), distorted, by the number of atoms", "Clusters of 4 atoms on bare cubic TaN(100), distorted, by the metal", "Clusters of 4 Mg atoms, by the substrate"], "slab": "The slab was cut from the bulk crystal, with 3 atomic layers. The lowest is held at the bulk's places. Its cell has 96 atoms. Real cubic TaN has vacancies. This perfect, thin slab distorts, which in r²SCAN+rVV10 lifts one top N in four and lowers the energy by about 0.17 eV for each top Ta. That pattern is this cell's, not a measured one, and another functional or an adsorbate can change it. ", "method": "Plane-wave PAW DFT, with a dipole correction, a 3×3 k-mesh and 0.15 eV of Gaussian smearing, from which the energies are extrapolated to none. PBEsol (cutoff 510 eV) chose the structures. r²SCAN+rVV10 (510 eV) and RPBE (510 eV) relaxed those again wherever they give a value, with no wider search. All are on r²SCAN+rVV10's lattice. In the DFT code each final energy had a search for lower electronic states with collinear spins, which doesn't try every magnetic order. There is no spin–orbit, zero-point or thermal term, and no vibrations were calculated. The free atom is in each method's lowest state, which needn't be the real atom's.", "search": "The learned potentials PET-MAD-S v1.6.0 and PET-OMat-S v1.0.0 (with D3) and a third one relaxed 466 random, grown and altered starts, and any that split or came within 4.3 Å of its periodic image was dropped. PBEsol at 450 eV on a 2×2 k-mesh shifted off Γ began to relax 13 of their low structures, and went on with 6, of which 1 had the full settings. A potential also chose some of the relaxations' steps, but every structure here ends on DFT's own forces (at most 0.06 eV/Å, or 0.08 in the other relaxed methods).", "definitions": "A cluster is heaped if an atom sits on top of others, or stands over 1.2 Å above one and clearly further from the slab, so an upright one counts. Any other is called flat, and can be tilted, puckered or even three-dimensional. Either may be a saddle. One under which a bond of the slab has parted counts apart, as reacted. Reactions, alloying and defects weren't searched for. But for their difference, the energies are of the lower of flat and heaped, and a positive binding is a gain.", "known_errors": "This method missed our own marks against measurements. In r²SCAN+rVV10, dimers' binding on metals had a median error of 47% (0.09 eV; always guessing the measured median gives 34%), too strong in 6 of 14, with the right sign in 10 of 11 changes over 0.1 eV. Lone atoms' binding, nearly all on metals, had a median error of 26% (0.53 eV; always guessing the measured median gives 15%), too strong in 21 of 26, with the right sign in 48 of 62 changes over 0.1 eV. Whether the flat cluster of six is the lower gave the observed wetting in 50 of 59 pairs, and wrongly said 'wets' in 9 and 'does not wet' in 0, while guessing that metals alone are wetted gets 50. No nitride, silica or passivated face was among these. A search of twice the effort from another seed, on 25 random pairs of this sort, ended over 0.1 eV lower for 8 of 129 structures and as much higher for 1 (by at most 1.2 eV, or 11% of that one's binding against free atoms). It found 6 forms that the first hadn't, and missed 3. With a denser mesh (and a metal one layer thicker) or a wider sheet, the binding per atom of 12 clusters of four against free atoms moved by at most 0.09 eV (2%). Heaped less flat moved by at most 0.11 eV (10% of its mean size), but for one case whose new search missed the lowest heap, by 2.0 eV.", "doubts": ["Some of these results are doubtful; see the notes after them."], "energies_eV": {"binding per atom, against lone adatoms": {"PBEsol": 0.4, "r²SCAN+rVV10": 0.4, "RPBE": 0.37}, "binding of the last atom, against a lone adatom": {"PBEsol": 0.44, "r²SCAN+rVV10": 0.36, "RPBE": 0.35}, "energy per atom over the bulk metal": {"PBEsol": 0.07, "r²SCAN+rVV10": 0.09, "RPBE": 0.29}, "binding per atom, against free atoms": {"PBEsol": 1.64, "r²SCAN+rVV10": 1.73, "RPBE": 1.05}, "binding against two clusters, of 2 and 2 atoms": {"PBEsol": 0.51, "r²SCAN+rVV10": 0.44, "RPBE": 0.42}}, "agreement_on_the_sign": {"binding per atom, against lone adatoms": "all 3 methods agree"}, "forms_not_found": {"heaped": "Of the heaped structures that PBEsol followed, 3 became flat."}, "structures_in_PBEsol": {"surface_cell_ang": [[12.41, 0.0], [0.0, 12.41]], "flat": {"shape": "planar", "raised_atoms": 0, "distances_between_neighbours_ang": [3.05, 3.09, 3.12, 3.18], "each_atom's_nearest_in_the_slab_ang": ["N 2.16", "N 2.16", "N 2.15", "N 2.16"], "heights_over_the_clean_slab's_highest_atom_but_H_ang": [1.89, 1.83, 1.83, 1.9], "largest_move_of_a_slab_atom_but_H_ang": 0.27, "atoms'_Hirshfeld_moments_muB": [0.0, 0.0, 0.0, 0.0], "moment_of_the_cell_muB": 0.0, "work_function_eV": 3.52, "binding_within_the_cluster_lifted_off_and_frozen_eV": 0.55, "binding_of_that_frozen_cluster_to_the_slab_eV": 6.02, "distance_to_its_periodic_image_ang": 9.2, "atoms_from_its_middle_ang": ["Mg -1.52 1.55 0.03", "Mg 1.52 1.56 -0.03", "Mg 1.59 -1.56 -0.03", "Mg -1.59 -1.54 0.04"], "nearest_slab_atoms_ang": ["N 1.63 -1.57 -2.19", "N 1.54 1.57 -2.19", "N -1.50 1.56 -2.13", "N -1.66 -1.55 -2.12", "Ta -0.03 -0.11 -2.23", "Ta -0.05 -3.07 -2.18", "Ta 3.21 0.08 -2.19", "Ta -3.14 0.09 -2.20", "Ta 3.21 3.07 -2.21", "Ta -3.08 3.12 -2.22", "Ta -0.04 3.23 -2.20", "Ta -3.09 -3.18 -2.21", "Ta 3.19 -3.19 -2.21"]}}, "lone_adatom": {"binding_against_the_free_atom_eV": {"PBEsol": 1.24, "r²SCAN+rVV10": 1.33, "RPBE": 0.68}, "in_PBEsol": {"each_atom's_nearest_in_the_slab_ang": ["N 2.14"], "heights_over_the_clean_slab's_highest_atom_but_H_ang": [1.79], "largest_move_of_a_slab_atom_but_H_ang": 0.14, "bader_charge_e": 0.72, "atoms'_Hirshfeld_moments_muB": [0.0], "moment_of_the_cell_muB": 0.0, "work_function_eV": 3.53}}, "free_atom's_unpaired_electrons": {"PBEsol": 0.0, "r²SCAN+rVV10": 0.0, "RPBE": 0.0}, "bulk_metal_cohesive_energy_eV": {"PBEsol": 1.72, "r²SCAN+rVV10": 1.82, "RPBE": 1.33}, "clean_slab_in_PBEsol": {"work_function_eV": 3.39}, "other_runs": "Those of the lone adatom, the clean slab and the other references are in this pair's record of two atoms, and each smaller cluster's in its own.", "notes_on_the_results": {"doubts": ["With 4 Mg a learned potential gave a lower structure that came too near its periodic image, such as an endless chain, so a larger cell may hold a lower and longer shape.", "The program questioned the state or energy of the flat cluster in r²SCAN+rVV10 (unconfirmed_state).", "The clean slab is magnetic in r²SCAN+rVV10, which may be an artefact, and the energies there include whatever of that magnetism the metal quenches."]}, "run_times": ["relaxations with a learned potential, and not DFT, 4 runs (100 atoms): 1 to 20 s each on one shared H100.", "search for a cluster's structures on the learned potential PET-MAD-S v1.6.0 (100 atoms): 472 s on 8 vCPUs (AMD EPYC).", "search for a cluster's structures on the learned potential PET-OMat-S v1.0.0 (100 atoms): 387 s on 8 vCPUs (AMD EPYC).", "PBEsol points of a first look at a cluster, in the DFT code, 5 runs (100 atoms): 91 to 111 s each on 8 vCPUs (AMD EPYC).", "PBEsol points of a first look at a cluster (first steps chosen on PET-MAD-S v1.6.0, corrected to them), in the DFT code, 4 runs (100 atoms): 125 to 147 s each on 8 vCPUs (AMD EPYC).", "PBEsol points of a first look at a cluster (first steps chosen on PET-OMat-S v1.0.0, corrected to them), in the DFT code, 4 runs (100 atoms): 111 to 169 s each on 8 vCPUs (AMD EPYC, Intel Xeon).", "PBEsol points that relax a cluster (first steps chosen on PET-OMat-S v1.0.0, corrected to them), in the DFT code, 3 runs (100 atoms): 113 to 367 s each on 8 vCPUs (AMD EPYC).", "PBEsol points that relax a cluster (first steps chosen on PET-MAD-S v1.6.0, corrected to them), in the DFT code, 2 runs (100 atoms): 621 to 1,096 s each on 8 vCPUs (AMD EPYC).", "PBEsol points that relax a cluster, with the search for lower states (first steps chosen on PET-OMat-S v1.0.0, corrected to them), in the DFT code (100 atoms): 548 s on 32 vCPUs (AMD EPYC).", "r²SCAN+rVV10 points that relax a cluster, with the search for lower states (first steps chosen on PET-OMat-S v1.0.0, corrected to them), in the DFT code (100 atoms): 6,004 s on 32 vCPUs (AMD EPYC).", "RPBE points that relax a cluster, with the search for lower states (first steps chosen on PET-OMat-S v1.0.0, corrected to them), in the DFT code (100 atoms): 1,628 s on 32 vCPUs (AMD EPYC).", "PBEsol single points of a cluster lifted off its slab, with the search for lower states, in the DFT code (4 atoms): 64 s on 8 vCPUs (AMD EPYC)."]}